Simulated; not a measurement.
{"film": "amorphous In–Zn oxide (In:Zn = 1:1)", "defect": "a doubly ionised oxygen vacancy", "series": "Oxygen vacancies in whole cells of amorphous In–Ga–Zn oxides, from film to film", "method": "Plane-wave PAW DFT in our DFT code, at the one k-point (¼, ¼, ¼) and at the film's own fixed lattice. r²SCAN found the structures, with the middle of a smooth cutoff at 330 eV in the searches and then at 540 eV. HSE06, DD-PBE0 and HISS are single points at those structures, at 510 eV. DD-PBE0 has 1/ε∞ = 0.248 of exact exchange, by the film's calculated ε∞, and HISS is a double range-separated hybrid. An even number of electrons was relaxed without spin, and then tested for a lower magnetic state in r²SCAN, but not in the hybrids. \"HSE06, relaxed\" has each structure converged again in HSE06. The search alone was at the k-point (½, ½, ½). A site is named by the metals about its O in the perfect film. A vacancy's site is the O's place that is left over when all O are matched to those by the least movement. The vacancy was relaxed at every O, and again with each near O halfway into it. Further starts came from a learned potential, which relaxed nine hard shakes at every O, and annealed the 16 lowest sites for 16 ps at up to 900 K. The neutral vacancy was relaxed at every O and about the lowest ionised forms, with metals drawn together, but had no anneal of its own, which may raise the level. A neutral form counts only if it keeps its electrons, though one that gives them to the conduction band may lie lower. A minimum or a hop wasn't kept if its atoms that move over 0.5 Å (16 or more, for a neutral form) form a chain across the cell, and so join their own images. A glass can relax for good when it's disturbed. So at low or limiting minima the defect was undone and the film relaxed, and any gain of over 0.05 eV was added back there, and at each minimum that is nearer to that film than to the first. That test can miss a gain, so a low site may still owe some of its depth to one. It can also find a gain that a form hadn't taken, which puts that form too high. A vacancy's O was put back in its own place and in other holes, 24 of them for the lowest sites. Hops between those minima were then tried in rounds, the likeliest to carry the flow first, by nudged elastic bands, and each saddle was converged and relaxed down both sides. It gets the lesser of their gains, and lies no lower than either. A converged elastic band also joins its own ends, at its top, and a low one that failed to was run longer, with twice the images. A band can step over a narrow saddle or a gain, or pass through a minimum or a hop that spans the cell, and so may join its ends too low. A minimum's chain across the cell was counted from the first film. But once the search had ended, up to two refused minima of charge +2 were tested further, if they lay over 0.05 eV under the lowest and had no chain as counted from a film that had relaxed for good. Each was kept if it stayed that low after more tests for a gain, and also after allowing for its change against plain vacancies in a cell four times as large. A gain that those tests found was also added back at any kept minimum that is nearer to its film than to every earlier one. The long-range barrier is the top of the lowest way that was found from a site to its own periodic image, over the cell's lowest site, without the zero-point energy. The diffusivity D is that of one defect in equilibrium on the whole periodic network, as the mean of three axes. The search aims at the lowest way in any direction, so D is often that of one channel, which repeats from cell to cell. Rates are from harmonic transition-state theory with quantum modes and no thermal expansion, times Skodje and Truhlar's tunnelling factor for a parabolic barrier. A prefactor is one saddle's rate divided by exp(−barrier/kT), so it includes the zero-point energy, which the barrier leaves out. Every method's rate has r²SCAN's prefactor, in which any other mode within 15 cm⁻¹ of zero counts as 15. The modes are the whole cell's, at the search's settings. A site's share of the time includes its vibrations' free energy, and a rate from the lowest site counts only for that site's share. Only the sites and saddles that matter most were converged at 540 eV, and have their own hybrids and modes. The rest keep the search's energies, moved as those moved on average, though a hybrid can reorder them by a few tenths of an eV. A linear fit of ours, of the hybrids' energies to interatomic distances, then picked any further minima of charge +2 that a hybrid might put under the lowest, and up to three of those were converged too. One was passed over if it lay in another relaxed film, or if its own or a neighbour's undoing showed a gain in r²SCAN, or by that fit one of over half its depth in a hybrid. No value is the fit's. It also picked saddles to converge, where their assumed heights made a hybrid's way across seem too low or too high. A step's free energy is never taken as lower than that of either end. Where unconverged minima more than halved D in that way, the weightiest were converged too. A missed hop would make D too low, and a missed deeper site too high. A real film also has rarer and deeper sites than one cell, and other defects that trap, so fewer defects should move more slowly there. A formation energy has the Fermi level at the same method's conduction edge, with the atoms at rest, counts O from ½O₂ and H from ½H₂, and has Kumagai and Oba's correction for a charge's images, as the mean over the cell's converged structures at that charge. The level is the Fermi level at which the lowest forms that were found at the two charges tie, wherever they lie in the cell. It's counted from that edge, so one in the gap is negative. D is the vacancy's, as the net flow of O that it carries, and not a tracer's. D at the edge is for the Fermi level at the conduction edge, if the ionised vacancy freely becomes the cell's lowest neutral one, which is assumed not to move. That one's hops would raise it, and a lower neutral form would lower it. It leaves out the charge +1, and the change in vibrations between those two. In, Ga and Zn count as bonded to O within 2.65, 2.35 and 2.5 Å, and to H within 2.45, 2.2 and 2.25. A bond to O is broken or made if it passes that by 0.15 Å on both sides.", "film's_making": "The film is modelled by 7 cubic, periodic and stoichiometric cells of 162 atoms, with no surface and no hydrogen of their own. A learned potential cooled each from a melt, at 10 K/ps from 1,900 to 700 K, at no pressure. 5 more of this film's cells were dropped for beginning to crystallise. r²SCAN relaxed the cells to zero pressure, though a cube keeps a shear stress of about 1 GPa, and aged them: it put a vacancy (neutral, and +2) or a proton at each O, or a hydride beside each metal atom, relaxed, undid that and relaxed again, and kept any form that was over 0.04 eV lower with no O–O or metal–metal bond. A wider search can still find lower ones. A sputtered or ALD film isn't made so, and its structure may differ.", "known_errors": "An ionised vacancy's change fills much of so small a cell, so one cell's figures are rough. In six cells of different compositions, r²SCAN's search went on with more starts at every O, about 65% more hops and a longer anneal at 1,000 K. That found a lower way across in three, by 0.10 to 0.32 eV, and moved the barrier by 0.13 eV (root mean square; 9%) and D at 300 °C by 0.9 of a decade. In 12 cells the lowest site and the two weightiest saddles were converged again in a cell eight times as large, in r²SCAN at the lower cutoff and with no new search. The heights of 19 saddles moved by 0.27 eV (root mean square; 19% of the mean barrier), and by up to 0.8, while 5 didn't converge. None of those cells was of lowered density. A minimum that is nearer to several relaxed films than to the first takes the greatest of their gains, which may be too much. At the search's own sites every method takes r²SCAN's gain, which the lowest has in about a third of the cells. Some of a site's depth in a hybrid may be a gain of the film's that r²SCAN lacks. The remaining tests were of single hops in such films. At the full cutoff and with opposite finite differences, 12 hops' r²SCAN prefactors moved by 0.08 of a decade (root mean square; 20%), but the harmonic approximation itself wasn't tested. At the same structures, 31 r²SCAN barriers differed in VASP by 0.05 eV (root mean square; 6%). Against the RPA at the same structures, 36 barriers of defects with H were on average 12% lower in r²SCAN, and 7 to 8% in HSE06 and DD-PBE0, while HISS's scattered by 12%. For 24 of bare vacancies, the root mean square difference was 5% in HSE06 and DD-PBE0, 10% in r²SCAN and 14% in HISS.", "lab_check": "We found no measured barrier or rate that is known to be this defect's, so these values are unchecked. Models of films' anneals and transistors' drift that were built on like calculations have missed their tests against measurements.", "cell": {"name": "cell 6", "atoms": "In36 Zn36 O90", "side_Å": 12.78, "film's_density_g/cm³": 6.32, "defects_per_cm³": "5e+20"}, "search": "680 relaxations and 630 tried hops gave 529 minima and 329 saddles that were kept. Of those, 10 sites and 7 tops were converged at 540 eV and kept, which in r²SCAN at 300 °C have 96% of the defect's time and 77% of the resistance. The main ones are given.", "lowest_sites": [{"site": "O 116 (In2Zn2)", "film's_change": {"furthest_move": "Zn by 1.45 Å", "move_over_0.5_Å": "4 Zn, 6 O and 2 In", "bonds_broken": "1 In–O and 6 Zn–O", "bonds_made": "5 In–O and 8 Zn–O"}, "over_the_lowest_eV": {"r²SCAN": 0.0, "HSE06": 0.04, "DD-PBE0": 0.04, "HISS": 0.4, "HSE06, relaxed": 0.03}, "share_of_the_defect's_time_in_r²SCAN": {"100 °C": "7%", "400 °C": "5%"}}, {"site": "O 116 (In2Zn2)", "film's_change": {"furthest_move": "Zn by 1.39 Å", "move_over_0.5_Å": "3 Zn, 4 O and 2 In", "bonds_broken": "1 In–O and 6 Zn–O", "bonds_made": "5 In–O and 8 Zn–O"}, "over_the_lowest_eV": {"r²SCAN": 0.0, "HSE06": 0.02, "DD-PBE0": 0.01, "HISS": 0.32, "HSE06, relaxed": 0.01}, "share_of_the_defect's_time_in_r²SCAN": {"100 °C": "3%", "400 °C": "2%"}}, {"site": "O 116 (In2Zn2)", "film's_change": {"furthest_move": "Zn by 1.29 Å", "move_over_0.5_Å": "5 Zn, 5 O and 3 In", "bonds_broken": "1 In–O and 5 Zn–O", "bonds_made": "5 In–O and 9 Zn–O"}, "over_the_lowest_eV": {"r²SCAN": 0.04, "HSE06": 0.19, "DD-PBE0": 0.18, "HISS": 0.7, "HSE06, relaxed": 0.03}, "share_of_the_defect's_time_in_r²SCAN": {"100 °C": "84%", "400 °C": "77%"}, "notes": ["Converging it again in HSE06 moved an atom by 0.4 Å, to the same structure as another site, so the two count once in relaxed HSE06."]}, {"site": "O 133 (In4)", "film's_change": {"furthest_move": "In by 1.06 Å", "move_over_0.5_Å": "1 In, 1 Zn and 2 O", "bonds_broken": "1 In–O and 1 Zn–O", "bonds_made": "2 In–O and 1 Zn–O"}, "over_the_lowest_eV": {"r²SCAN": 0.18, "HSE06": 0.0, "DD-PBE0": 0.0, "HISS": 0.0, "HSE06, relaxed": 0.0}, "share_of_the_defect's_time_in_r²SCAN": {"100 °C": "0%", "400 °C": "0%"}, "notes": ["The fit picked this site."]}], "lowest_way_across_in_r²SCAN": {"steps": 9, "sites": "O 142 (In2Zn2), O 106 (In3Zn), O 123 (In2Zn2), O 129 (InZn2), O 136 (In2Zn), O 142 (In2Zn2)"}, "limiting_steps": [{"step": "the film rearranges about the defect", "top": "a saddle", "sites": ["In2Zn"], "O_moves_Å": 1.68, "film's_change": {"furthest_move": "O by 1.68 Å", "move_over_0.5_Å": "3 O, 2 Zn and 1 In", "bonds_broken": "1 In–O and 3 Zn–O", "bonds_made": "1 In–O and 4 Zn–O"}, "moving_O's_metals": "Zn at 1.99 Å (4 O), Zn at 2.13 Å (4 O), In at 2.16 Å (4 O), Zn at 2.49 Å (4 O)", "atoms_within_3.5_Å_of_the_moving_O_xyz": "O 0.00 0.00 0.00; Zn -1.81 -0.84 0.13; Zn 2.04 -0.61 -0.09; In 0.54 0.46 2.04; Zn -0.98 1.18 -1.96; Zn 1.98 2.15 -0.40; O 0.62 2.27 -1.84; O 1.16 -1.48 2.38; O 2.06 1.77 1.56; O -1.27 1.03 2.76; O 2.91 0.68 -1.36; O -2.61 -1.37 -1.53; O -0.22 0.01 -3.37; O -3.20 0.37 1.06; O -2.22 -2.09 1.65", "imaginary_wavenumber_cm⁻¹": 62, "over_the_lowest_site_eV": {"r²SCAN": 1.14, "HSE06": 1.12, "DD-PBE0": 1.11, "HISS": 1.36, "HSE06, relaxed": 1.12}, "prefactor_from_r²SCAN's_lowest_site_THz": {"100 °C": 1.5, "200 °C": 1.7, "300 °C": 1.9, "400 °C": 2.0}, "share_of_the_network's_resistance_in_r²SCAN": {"100 °C": "48%", "400 °C": "24%"}}, {"step": "the film rearranges about the defect", "top": "a saddle", "sites": ["In2Zn", "InZn3"], "O_moves_Å": 1.29, "film's_change": {"furthest_move": "O by 1.29 Å", "move_over_0.5_Å": "2 O", "bonds_broken": "3 In–O and 2 Zn–O", "bonds_made": "2 In–O"}, "moving_O's_metals": "Zn at 1.95 Å (4 O), In at 2.20 Å (5 O), In at 2.55 Å (6 O)", "atoms_within_3.5_Å_of_the_moving_O_xyz": "O 0.00 0.00 0.00; Zn 0.57 1.85 -0.25; In -0.12 -0.78 -2.05; In -1.23 -0.57 2.16; Zn 2.51 -1.11 -0.11; In -2.48 1.33 -0.26; O -2.14 -0.13 -1.90; O 0.81 -0.27 2.81; O 1.84 -1.70 -1.75; O -1.05 2.84 -0.76; O -1.94 1.41 2.11; O 0.70 2.80 1.65; O 1.70 2.30 -1.80; O -0.77 -2.63 1.99; In 2.00 1.38 2.43", "imaginary_wavenumber_cm⁻¹": 127, "over_the_lowest_site_eV": {"r²SCAN": 1.43, "HSE06": 1.66, "DD-PBE0": 1.65, "HISS": 2.19, "HSE06, relaxed": 1.63}, "prefactor_from_r²SCAN's_lowest_site_THz": {"100 °C": 200.0, "200 °C": 190.0, "300 °C": 180.0, "400 °C": 180.0}, "share_of_the_network's_resistance_in_r²SCAN": {"100 °C": "2%", "400 °C": "22%"}}, {"step": "O moves into the vacancy", "top": "a saddle", "sites": ["In2Zn", "In2Zn2"], "O_moves_Å": 2.23, "film's_change": {"furthest_move": "O by 2.23 Å", "move_over_0.5_Å": "3 O, 1 Zn and 1 In", "bonds_broken": "3 In–O and 2 Zn–O", "bonds_made": "2 In–O and 1 Zn–O"}, "moving_O's_metals": "Zn at 1.89 Å (4 O), In at 2.10 Å (6 O), In at 2.25 Å (5 O)", "atoms_within_3.5_Å_of_the_moving_O_xyz": "O 0.00 0.00 0.00; Zn -0.29 0.61 1.76; In 0.10 1.40 -1.57; In -0.53 -1.95 -0.98; O 0.18 -0.55 -2.65; In 2.73 0.85 0.66; O 0.11 -2.84 0.82; O 2.28 1.38 -1.35; O -1.04 2.38 1.55; O -0.09 -0.68 3.12; O -2.08 1.30 -2.26", "imaginary_wavenumber_cm⁻¹": 76, "over_the_lowest_site_eV": {"r²SCAN": 1.16, "HSE06": 1.27, "DD-PBE0": 1.25, "HISS": 1.48, "HSE06, relaxed": 1.26}, "prefactor_from_r²SCAN's_lowest_site_THz": {"100 °C": 4.1, "200 °C": 4.9, "300 °C": 5.4, "400 °C": 5.8}, "share_of_the_network's_resistance_in_r²SCAN": {"100 °C": "20%", "400 °C": "7%"}, "sets_the_barrier_in": ["r²SCAN", "HSE06", "DD-PBE0", "HISS", "HSE06, relaxed"]}], "long-range_barrier_eV": {"r²SCAN": 1.16, "HSE06": 1.27, "DD-PBE0": 1.25, "HISS": 1.48, "HSE06, relaxed": 1.26}, "its_range_across_methods": {"eV": 0.31, "percent_of_their_mean": 24}, "that_barrier_plus_the_lowest_site's_formation_energy_eV": {"r²SCAN": 2.83, "HSE06": 3.13, "DD-PBE0": 3.73, "HISS": 4.23, "HSE06, relaxed": 3.21}, "plainly_relaxed_vacancies_over_the_lowest_site_in_r²SCAN_eV": {"least": 0.18, "median": 1.26}, "level_(+2/0)_between_the_lowest_forms,_from_the_conduction_edge_eV": {"r²SCAN": 0.41, "HSE06": 0.23, "DD-PBE0": -0.07, "HISS": 0.03, "HSE06, relaxed": 0.18}, "diffusivity": {"100 °C": {"log10_of_D_in_cm²/s": {"r²SCAN": -18.8, "HSE06": -18.6, "DD-PBE0": -18.5, "HISS": -19.5, "HSE06, relaxed": -18.8}, "range_in_decades": 1.0, "log10_of_D_at_the_edge": {"r²SCAN": -18.8, "HSE06": -18.6, "DD-PBE0": -19.8, "HISS": -20.0, "HSE06, relaxed": -18.8}}, "200 °C": {"log10_of_D_in_cm²/s": {"r²SCAN": -15.4, "HSE06": -15.2, "DD-PBE0": -15.1, "HISS": -15.5, "HSE06, relaxed": -15.3}, "range_in_decades": 0.4, "log10_of_D_at_the_edge": {"r²SCAN": -15.4, "HSE06": -15.2, "DD-PBE0": -15.9, "HISS": -16.0, "HSE06, relaxed": -15.3}}, "300 °C": {"log10_of_D_in_cm²/s": {"r²SCAN": -13.2, "HSE06": -13.0, "DD-PBE0": -12.9, "HISS": -12.9, "HSE06, relaxed": -13.0}, "range_in_decades": 0.3, "log10_of_D_at_the_edge": {"r²SCAN": -13.2, "HSE06": -13.0, "HSE06, relaxed": -13.0}}, "400 °C": {"log10_of_D_in_cm²/s": {"r²SCAN": -11.6, "HSE06": -11.5, "DD-PBE0": -11.4, "HISS": -11.2, "HSE06, relaxed": -11.4}, "range_in_decades": 0.4, "log10_of_D_at_the_edge": {"r²SCAN": -11.6, "HSE06": -11.5, "DD-PBE0": -11.7, "HISS": -11.6, "HSE06, relaxed": -11.4}}}, "Arrhenius_fit_of_D": {"activation_energy_eV": {"r²SCAN": 1.2, "HSE06": 1.19, "DD-PBE0": 1.18, "HISS": 1.38, "HSE06, relaxed": 1.22}, "log10_of_D0_in_cm²/s": {"r²SCAN": -2.7, "HSE06": -2.5, "DD-PBE0": -2.6, "HISS": -0.8, "HSE06, relaxed": -2.3}}, "notes": ["In the search, the defect was undone at 38 minima of charge +2, and gains of up to 0.42 eV were added back at 73 of all 529.", "In the search's r²SCAN a refused minimum lay 0.15 eV (13% of the long-range barrier) under the lowest site, in a film that had relaxed for good, with the gain that was then known added back. It wasn't kept, as its own or a neighbouring minimum's test found a still lower film, though it may not have taken all that gain.", "Of the minima that the fit picked, 2 were converged and kept; 3 were passed over for a likely gain of the film's, which wasn't added back.", "In r²SCAN the level rests on a shallow neutral vacancy, whose electrons the band would probably take in a larger cell."], "run_times": ["rough r²SCAN relaxations of a search, in our DFT code, 167 runs (162 atoms): 64 to 1,295 s each on 4 vCPUs (AMD EPYC, Intel Xeon).", "rough r²SCAN searches for saddles, from guesses or nudged elastic bands, with their descents, in our DFT code, 302 runs (161 atoms): 128 to 5,030 s each on 4 vCPUs (AMD EPYC, Intel Xeon).", "rough r²SCAN nudged elastic bands with twice the images, and their saddles and descents, in our DFT code, 3 runs (161 atoms): 436 to 1,531 s each on 8 vCPUs (AMD EPYC, Intel Xeon).", "rough r²SCAN relaxations of a search, in our DFT code, 24 runs (162 atoms): 142 to 442 s each on 8 vCPUs (AMD EPYC, Intel Xeon).", "r²SCAN relaxation and single point, in our DFT code, 10 runs (161 atoms): 163 to 535 s each on 8 vCPUs (AMD EPYC, Intel Xeon).", "single points in HSE06, DD-PBE0, HISS, with the search for lower states, in our DFT code, 17 runs (161 atoms): 36 to 57 s each on one H100.", "HSE06 relaxation and single point, in our DFT code, 10 runs (161 atoms): 20 to 36 s each on one H100.", "the whole cell's rough r²SCAN force constants, by finite differences, in our DFT code, 17 runs (161 atoms): 120 to 186 s each on one H100.", "r²SCAN saddle search and single point, in our DFT code, 7 runs (161 atoms): 234 to 678 s each on 8 vCPUs (AMD EPYC, Intel Xeon).", "HSE06 saddle search and single point, in our DFT code, 7 runs (161 atoms): 29 to 39 s each on one H100.", "the molecule O₂ in each method, in our DFT code (2 atoms): 44 s on one H200."]}